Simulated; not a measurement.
{"film": "amorphous InGaZnO₄ (cooled at 3 K/ps)", "defect": "an oxygen vacancy", "series": "Oxygen vacancies in amorphous InGaZnO₄ (cooled at 3 K/ps), from site to site", "method": "Plane-wave PAW DFT in our DFT code, at the one k-point (¼, ¼, ¼) and at the film's own fixed lattice. r²SCAN found the structures, with the middle of a smooth cutoff at 330 eV in the searches and then at 540 eV. HSE06, DD-PBE0 and HISS are single points at those structures, at 510 eV. DD-PBE0 has 1/ε∞ = 0.275 of exact exchange, by the film's calculated ε∞, and HISS is a double range-separated hybrid. An even number of electrons was relaxed without spin, and then tested for a lower magnetic state in r²SCAN, but in the hybrids only at saddles with a narrow gap. \"HSE06, relaxed\" is no single point, but has each structure converged again in HSE06. At each charge DFT relaxed starting structures about the site, and for a full shell that stayed there a learned potential proposed more. The lowest form at the site was taken, which needn't be the lowest in the cell. Where hops were searched, it then settled, step by step, into any lower minimum that it reaches with its electrons kept, either over less than 0.2 eV or, if that minimum is no hop away, by a way no higher than its lowest hop. Values are for the settled form unless they say otherwise. A vacancy lies at that O site of the perfect film which is left over when all O are matched to those by the least movement, so it can move while trapped electrons stay on some of the same metals. An ionised one often settles at another site, and its main level then includes that move. Annealing, which wasn't done, would let an ionised one find lower sites and the glass close up further about it, and so raise its levels. A hop moves an O or H by over 1.5 Å to another site, or changes what an H is bonded to. It keeps any trapped electrons at every minimum and saddle on its way, and in r²SCAN has a barrier back of at least 0.15 eV. Its barrier is r²SCAN's highest saddle over the start, with no zero-point energy or correction for images. Where it has several, those within 0.1 eV of that one were tested too, and some lower ones, as where its prefactor is large. Its rate adds the waiting time over any of them that lengthens the wait by a quarter or more in some method. An untested one may still be the slowest. A rate is along that one way, and counts no time in any minimum but the start. A hop's end may fall further. A single hop may be undone, so these aren't the activation energies of diffusion. Climbing-image nudged elastic bands (NEBs) ran towards the likeliest neighbouring minima. A saddle was sought at each hump, and any that converged was relaxed down both sides, until saddles, or NEBs with no hump, joined the two ends, or a few rounds had run. The lowest hops found are given, with each sort of end in turn. Rates are from harmonic transition-state theory with quantum modes and no thermal expansion, times Skodje and Truhlar's tunnelling factor for a parabolic barrier. A prefactor is one saddle's rate divided by exp(−barrier/kT), so it includes the zero-point energy, which the barrier leaves out. Every method's rate has r²SCAN's prefactor, in which any other mode within 15 cm⁻¹ of zero counts as 15. The modes are the whole cell's, at the lower cutoff. Structures and charges are r²SCAN's. In, Ga and Zn count as bonded to O within 2.65, 2.35 and 2.5 Å, and to H within 2.45, 2.2 and 2.25. A bond to O is broken or made if it passes that by 0.15 Å on both sides. Coordinates are in Å from the O, the vacant site, the H or the middle of two H.", "film's_making": "The film is modelled by 8 cubic, periodic and stoichiometric cells of 168 atoms, with no surface and no hydrogen of their own. A learned potential cooled each from a melt, at 3 K/ps from 1,900 to 700 K, at no pressure. r²SCAN relaxed the cells to zero pressure, though a cube keeps a shear stress of about 1 GPa, and aged them: it put a vacancy (neutral, and +2) or a proton at each O, or a hydride beside each metal atom, relaxed, undid that and relaxed again, and kept any form that was over 0.04 eV lower with no O–O or metal–metal bond. A wider search can still find lower ones. A sputtered or ALD film isn't made so, and its structure may differ.", "known_errors": "At 34 sites r²SCAN's search was repeated with twice the effort and another seed. Of their 50 lowest barriers, 37 stayed within 0.05 eV. The rest moved by a median of 24%, and three several-fold, mostly as the defect began in another form. At the full cutoff and with opposite finite differences, 12 hops' r²SCAN prefactors moved by 0.08 of a decade (root mean square; 20%), but the harmonic approximation itself wasn't tested. Converged again in cells eight times as large, in r²SCAN at the lower cutoff, 61 barriers moved by 0.10 eV (root mean square; 12% of their mean), and most where the defect rearranges the film widely. Nine more had saddles whose filled level lay over r²SCAN's conduction edge or within 0.3 eV of it, and at least four of those ionised. Even with their electrons kept at the defect, the nine fell by 25% on average (17% in HSE06 at those structures), and two by over 75%. At the same structures, 31 r²SCAN barriers differed in VASP by 0.05 eV (root mean square; 6%). Against the RPA at the same structures, 36 barriers of defects with H were on average 12% lower in r²SCAN, and 7 to 8% in HSE06 and DD-PBE0, while HISS's scattered by 12%. For 24 of bare vacancies, the root mean square difference was 5% in HSE06 and DD-PBE0, 10% in r²SCAN and 14% in HISS. ", "lab_check": "We found no measured barrier or rate that is known to be this defect's, so these values are unchecked. Models of films' anneals and transistors' drift that were built on like calculations have missed their tests against measurements.", "cell": {"atoms": "In24 Ga24 Zn24 O96", "side_Å": 12.86, "film's_density_g/cm³": 5.88}, "site": "cell 1, site 120 (InGaZn2), an O that was chosen at random, apart from its cell's others", "charges": [{"charge": "+2", "start": {"vacant_O_site_in_the_perfect_film": {"its_metals_(and_how_many_O_each_has)": "Ga at 1.85 Å (4 O), Zn at 1.97 Å (4 O), Zn at 2.14 Å (5 O), In at 2.21 Å (5 O)", "Bader_charge_e": -1.3, "electron's_potential_energy_over_the_mean_at_O_eV": -0.38}}, "search": "12 relaxations at neighbouring places, 24 NEBs and 26 saddles", "hops": [{"hop": "the vacancy moves", "saddles_on_the_way": 1, "film's_change": {"furthest_move": "O by 1.95 Å", "move_over_0.5_Å": "10 O, 1 Zn, 2 Ga and 1 In", "bonds_broken": "2 In–O, 1 Ga–O and 2 Zn–O", "bonds_made": "2 In–O, 2 Ga–O and 2 Zn–O"}, "saddle": {"its_unstable_mode_moves_most": "O", "moving_O's_metals": "Ga at 1.79 Å (4 O), Zn at 1.95 Å (4 O), In at 2.32 Å (6 O), Zn at 2.48 Å (5 O)", "atoms_within_3.5_Å_of_the_moving_O_xyz": "O 0.00 0.00 0.00; Ga 0.61 -1.66 0.29; Zn -1.39 1.28 0.47; In -1.25 -0.55 -1.88; Zn 1.61 1.87 -0.24; O -0.60 -2.49 -0.93; O -0.09 2.77 0.08; O -0.39 1.34 -2.50; O -2.68 0.88 -0.92; O 2.83 0.59 -1.03; O 2.13 -2.29 -0.56; O 1.34 -2.30 1.87; O -1.42 1.81 2.32; Zn 0.15 0.82 3.16", "imaginary_wavenumber_cm⁻¹": 62}, "end": {"metals_about_the_emptied_site": "In3"}, "end_over_the_start_eV": {"r²SCAN": -0.63, "HSE06": -0.62, "DD-PBE0": -0.61, "HISS": -0.6, "HSE06, relaxed": -0.6}, "barrier_eV": {"r²SCAN": 0.44, "HSE06": 0.52, "DD-PBE0": 0.54, "HISS": 0.62, "HSE06, relaxed": 0.53}, "barrier's_range_across_methods": {"eV": 0.18, "percent_of_their_mean": 34}, "repeats": [{"method": "Exact exchange with RPA correlation in our DFT code, on r²SCAN's orbitals, with a screening cutoff of 200 eV and at the same k-point and structures. The program warns of so coarse a mesh, but in one InGaZnO₄ cell a 2×2×2 one moved a level and two barriers by under 0.01 eV (about 1% of a barrier).", "barrier_eV": 0.53}], "zero-point_change_eV": -0.04, "rates": {"100 °C": {"prefactor_THz": 5.9, "log10_of_the_rate_per_second": {"r²SCAN": 6.8, "HSE06": 5.7, "DD-PBE0": 5.5, "HISS": 4.3, "HSE06, relaxed": 5.6}, "range_in_decades": 2.5}, "250 °C": {"prefactor_THz": 5.2, "log10_of_the_rate_per_second": {"r²SCAN": 8.5, "HSE06": 7.7, "DD-PBE0": 7.5, "HISS": 6.7, "HSE06, relaxed": 7.6}, "range_in_decades": 1.8}, "400 °C": {"prefactor_THz": 4.9, "log10_of_the_rate_per_second": {"r²SCAN": 9.4, "HSE06": 8.8, "DD-PBE0": 8.6, "HISS": 8.0, "HSE06, relaxed": 8.7}, "range_in_decades": 1.4}}}, {"hop": "the vacancy moves", "saddles_on_the_way": 1, "film's_change": {"furthest_move": "O by 2.43 Å", "move_over_0.5_Å": "3 O, 1 Zn and 1 Ga", "bonds_broken": "1 In–O, 2 Ga–O and 1 Zn–O", "bonds_made": "1 In–O, 1 Ga–O and 2 Zn–O"}, "saddle": {"its_unstable_mode_moves_most": "O", "moving_O's_metals": "Zn at 1.91 Å (4 O), Ga at 2.06 Å (5 O), In at 2.39 Å (5 O)", "atoms_within_3.5_Å_of_the_moving_O_xyz": "O 0.00 0.00 0.00; Zn -0.79 -1.60 0.68; Ga -1.61 1.03 -0.74; Ga 1.29 1.98 -0.34; In 2.19 -0.95 0.02; O 2.05 0.65 -1.43; O -2.56 -0.62 -0.17; Zn 0.58 -0.13 -2.60; O -0.44 2.55 -0.67; Ga -0.01 0.92 2.59; O -0.18 -0.91 2.61; O 1.35 1.92 1.55; O -1.31 0.37 -2.48; O 1.52 -2.59 1.05; Zn -2.47 -1.23 -2.01", "imaginary_wavenumber_cm⁻¹": 95}, "end": {"metals_about_the_emptied_site": "Ga3"}, "end_over_the_start_eV": {"r²SCAN": -0.16, "HSE06": -0.17, "DD-PBE0": -0.18, "HISS": -0.28, "HSE06, relaxed": -0.17}, "barrier_eV": {"r²SCAN": 0.48, "HSE06": 0.55, "DD-PBE0": 0.57, "HISS": 0.67, "HSE06, relaxed": 0.55}, "barrier's_range_across_methods": {"eV": 0.19, "percent_of_their_mean": 34}, "zero-point_change_eV": -0.03, "rates": {"100 °C": {"prefactor_THz": 4.0, "log10_of_the_rate_per_second": {"r²SCAN": 6.2, "HSE06": 5.2, "DD-PBE0": 4.9, "HISS": 3.6, "HSE06, relaxed": 5.1}, "range_in_decades": 2.6}, "250 °C": {"prefactor_THz": 3.5, "log10_of_the_rate_per_second": {"r²SCAN": 7.9, "HSE06": 7.3, "DD-PBE0": 7.1, "HISS": 6.1, "HSE06, relaxed": 7.2}, "range_in_decades": 1.8}, "400 °C": {"prefactor_THz": 3.3, "log10_of_the_rate_per_second": {"r²SCAN": 8.9, "HSE06": 8.4, "DD-PBE0": 8.3, "HISS": 7.5, "HSE06, relaxed": 8.4}, "range_in_decades": 1.4}}}, {"hop": "the vacancy moves", "saddles_on_the_way": 2, "at_the_highest": "a rearrangement on the way", "film's_change": {"furthest_move": "O by 2.70 Å", "move_over_0.5_Å": "8 O, 3 Ga and 2 In", "bonds_broken": "2 In–O, 3 Ga–O and 1 Zn–O", "bonds_made": "3 In–O, 3 Ga–O and 1 Zn–O"}, "saddle": {"its_unstable_mode_moves_most": "O", "moving_O's_metals": "Ga at 1.87 Å (4 O), Zn at 1.99 Å (4 O), In at 2.38 Å (6 O)", "atoms_within_3.5_Å_of_the_moving_O_xyz": "O 0.00 0.00 0.00; Ga 0.58 -1.61 -0.76; Zn -0.69 1.72 0.73; In 0.86 1.40 -1.73; Ga -1.53 -1.72 1.19; O -0.48 -2.79 0.18; O -0.54 2.74 -1.00; O 2.33 -2.00 -0.39; O 0.27 -2.00 -2.49; O 0.63 2.39 2.06; O -3.10 -1.01 0.83; O 2.37 0.17 -2.43; Zn 2.90 -1.27 1.25; O -2.93 0.87 -1.60; O 2.73 0.41 2.14", "imaginary_wavenumber_cm⁻¹": 131}, "end": {"metals_about_the_emptied_site": "InGaZn"}, "end_over_the_start_eV": {"r²SCAN": -0.08, "HSE06": 0.08, "DD-PBE0": 0.1, "HISS": 0.18, "HSE06, relaxed": 0.09}, "barrier_eV": {"r²SCAN": 0.97, "HSE06": 1.13, "DD-PBE0": 1.17, "HISS": 1.34, "HSE06, relaxed": 1.13}, "barrier's_range_across_methods": {"eV": 0.37, "percent_of_their_mean": 32}, "zero-point_change_eV": -0.06, "rates": {"100 °C": {"prefactor_THz": 63.0, "log10_of_the_rate_per_second": {"r²SCAN": 0.7, "HSE06": -1.5, "DD-PBE0": -2.0, "HISS": -4.3, "HSE06, relaxed": -1.5}, "range_in_decades": 5.0}, "250 °C": {"prefactor_THz": 51.0, "log10_of_the_rate_per_second": {"r²SCAN": 4.4, "HSE06": 2.8, "DD-PBE0": 2.4, "HISS": 0.8, "HSE06, relaxed": 2.8}, "range_in_decades": 3.6}, "400 °C": {"prefactor_THz": 46.0, "log10_of_the_rate_per_second": {"r²SCAN": 6.4, "HSE06": 5.2, "DD-PBE0": 4.9, "HISS": 3.6, "HSE06, relaxed": 5.2}, "range_in_decades": 2.8}}}]}, {"charge": "0", "start": {"vacant_O_site_in_the_perfect_film": {"its_metals_(and_how_many_O_each_has)": "Ga at 1.85 Å (4 O), Zn at 1.97 Å (4 O), Zn at 2.14 Å (5 O), In at 2.21 Å (5 O)", "Bader_charge_e": -1.3, "electron's_potential_energy_over_the_mean_at_O_eV": -0.38}, "trapped_electrons": {"of_the_highest_filled_level": "Ga with 3 O has 22% (and gains 0.75 e), Zn with 3 O has 16% (and gains 0.37 e)", "closest_of_those_metals": "Ga–Zn at 2.44 Å, against 2.96 in the perfect film"}}, "search": "13 relaxations at neighbouring places, 18 NEBs and 16 saddles", "ionising": "It can give electrons to the conduction band. In r²SCAN the lowest such way found has its top 1.02 eV over the start. That is only an upper bound, and has no rate, since the band lies well over its true edge at this k-point. That way is lower than any hop that was found at this charge, so in r²SCAN it would probably ionise first.", "hops": [{"hop": "the vacancy moves", "saddles_on_the_way": 1, "film's_change": {"furthest_move": "O by 2.60 Å", "move_over_0.5_Å": "4 O, 1 Zn and 1 In", "bonds_broken": "4 In–O and 1 Zn–O", "bonds_made": "1 In–O, 1 Ga–O and 2 Zn–O"}, "saddle": {"its_unstable_mode_moves_most": "O", "moving_O's_metals": "In at 2.07 Å (4 O), Ga at 2.09 Å (4 O), Zn at 2.11 Å (4 O), In at 2.41 Å (6 O)", "atoms_within_3.5_Å_of_the_moving_O_xyz": "O 0.00 0.00 0.00; In 1.34 1.57 0.01; Ga -1.11 -0.76 -1.61; Zn -1.92 0.69 0.54; In 1.12 -2.03 0.65; O -0.93 -2.32 -0.57; Zn 0.33 0.48 2.85; O -1.35 1.32 2.41; O -2.83 -0.85 1.40; O -0.09 -1.69 -2.86; O -0.97 3.21 0.52; O 3.09 1.02 -1.03; O 2.95 -1.81 -0.48", "imaginary_wavenumber_cm⁻¹": 251}, "end": {"trapped_electrons": {"of_the_highest_filled_level": "Zn with 3 O has 14% (and gains 0.36 e), In with 4 O has 14% (and gains 0.51 e), In with 5 O has 11% (and gains 0.39 e)", "closest_of_those_metals": "Zn–In at 2.78 Å, against 3.25 in the perfect film"}, "metals_about_the_emptied_site": "In2Zn"}, "end_over_the_start_eV": {"r²SCAN": -0.71, "HSE06": -0.72, "DD-PBE0": -0.72, "HISS": -0.67, "HSE06, relaxed": -0.74}, "barrier_eV": {"r²SCAN": 1.42, "HSE06": 1.68, "DD-PBE0": 1.82, "HISS": 2.25, "HSE06, relaxed": 1.67}, "barrier's_range_across_methods": {"eV": 0.83, "percent_of_their_mean": 47}, "zero-point_change_eV": -0.11, "rates": {"100 °C": {"prefactor_THz": 22000.0, "log10_of_the_rate_per_second": {"DD-PBE0": -8.3, "HISS": -14.1, "HSE06, relaxed": -6.2}, "range_in_decades": 7.9}, "250 °C": {"prefactor_THz": 16000.0, "log10_of_the_rate_per_second": {"DD-PBE0": -1.3, "HISS": -5.5, "HSE06, relaxed": 0.1}, "range_in_decades": 5.6}, "400 °C": {"prefactor_THz": 14000.0, "log10_of_the_rate_per_second": {"DD-PBE0": 2.5, "HISS": -0.7, "HSE06, relaxed": 3.7}, "range_in_decades": 4.4}}, "notes": ["At the saddle, in r²SCAN and HSE06, the highest filled level lies over the conduction edge or within 0.3 eV of it, so in a larger cell the band may take its electrons.", "Its prefactor is unusually large, as the modes are much softer at the saddle. The harmonic rate may be too high."]}]}], "note_on_the_runs": "A run of rough relaxations has up to four, with the time of all and the steps of the longest.", "run_times": ["rough r²SCAN relaxations of a search, in our DFT code, 7 runs (167 atoms): 66 to 452 s each on 8 vCPUs (AMD EPYC).", "rough r²SCAN bands, with their saddles and descents, in our DFT code, 42 runs (167 atoms): 114 to 1,430 s each on 8 vCPUs (AMD EPYC).", "r²SCAN saddle search and single point, in our DFT code, 5 runs (167 atoms): 234 to 319 s each on 8 vCPUs (AMD EPYC).", "single points in HSE06, DD-PBE0, HISS, with the search for lower states, in our DFT code, 8 runs (167 atoms): 37 to 94 s each on one H200.", "HSE06 saddle search and single point, in our DFT code, 4 runs (167 atoms): 25 to 30 s each on one H200.", "r²SCAN relaxation and single point, in our DFT code, 4 runs (167 atoms): 195 to 267 s each on 8 vCPUs (AMD EPYC).", "HSE06 relaxation and single point, in our DFT code, 4 runs (167 atoms): 20 to 28 s each on one H200.", "the whole cell's rough r²SCAN force constants, by finite differences, in our DFT code, 6 runs (167 atoms): 157 to 226 s each on one H200.", "single point with r²SCAN, then the RPA, in our DFT code, 3 runs (167 atoms): 84 to 309 s each on one H200."]}